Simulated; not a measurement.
{"formula": "CuRu2O6", "space_group": "P4_2/mnm", "property": "plasma frequency and Fermi velocity", "method": {"name": "r²SCAN+U (U = 3 eV on Cu)", "program": "The DFT code and BoltzTraP2 26.3.1", "known_error": "In our tests on 28 metals, its plasma frequencies missed the measured ones by 13% in the median and were mostly too high, most of all in the magnets Fe and FeSn, at 1.7 and 2.6 times the measured."}, "notes": ["BoltzTraP2 interpolated the bands from 444 irreducible k-points. The sums over the Fermi surface are at 300 K, without spin–orbit coupling, averaged over magnetic domains. The plasma frequency is Drude's, unscreened. All electrons are taken to have one mean free path λ, which isn't calculated. Correlations that make electrons heavier are left out.", "These figures depend on the U, and this method can leave a real Mott insulator metallic.", "These are the figures of the magnetic order that is given, and can change much with that order.", "The remaining notes are on the crystal's structure and ground state.", "r²SCAN+U can choose the wrong magnetic order, or give one to a crystal that really has none."], "caution": "The crystal's structure or ground state is in some doubt; see the notes after the results.", "values": {"plasma_frequency_eV": 1.48, "rms_fermi_velocity_1e5_m_per_s": 1.64, "resistivity_times_mean_free_path_1e-16_ohm_m2": 39.6, "lowest_plasma_frequency_eV": 0.88, "highest_plasma_frequency_eV": 1.71, "resistivity_times_mean_free_path_along_best_axis_1e-16_ohm_m2": 30.3, "resistivity_times_mean_free_path_along_worst_axis_1e-16_ohm_m2": 104, "spin_polarisation_of_current_percent": 14}, "structure": {"cell": {"a": 4.506, "c": 9.156}, "sites": [["Cu", "2a", 0, 0, 0], ["Ru", "4e", 0, 0, 0.3323], ["O", "4f", 0.3067, 0.3067, 0], ["O", "8j", 0.2959, 0.2959, 0.3234]], "relaxed_in": "r²SCAN+U (U = 3 eV on Cu)", "starting_structure": "a guess, made by putting other elements into another crystal's structure, and relaxing or resizing it with learned potentials"}, "ground_state": {"method": "r²SCAN+U", "program": "dft", "energy_above_hull_meV_per_atom": 1, "magnetic_order": "ferrimagnetic"}, "notes_on_the_results": {"notes": ["The plasma frequency is 1.71 eV in the ab plane and 0.88 along c, with a root mean square of 1.48.", "The resistivity times λ is 30.3 × 10⁻¹⁶ Ω m² in the ab plane and 104 along c, with a harmonic mean of 39.6.", "The mean plasma frequency is 1.12 eV for the majority spin and 0.97 eV for the minority spin, which add in squares. In these sums the two spins have 0.21 and 0.12 states per eV and atom, with root-mean-square velocities of 1.55 and 1.78 × 10⁵ m/s. With one relaxation time, the current's spin polarisation is 14%, in favour of the majority spin.", "The remaining notes are on the crystal's structure and ground state.", "In its magnetic order, a distortion strains the crystal by up to 0.3% and shifts atoms by up to 0.03 Å, which is averaged out in the structure that is given.", "The crystal comes out as a metal with its U, which suits insulators: a U favours moments, and an order of charges or orbitals that would open a gap can be missed.", "The ground state leaves out spin–orbit coupling, which is strong on Ru, and can change or remove the moments, and with them the order and any gap."]}, "run_times": {"this_property": ["r²SCAN+U single point with band energies, 5 runs (18 atoms, 486 k-points, spin-polarised): from 29 s (bands at 80 k-points) to 1.9 min (bands at 320 k-points) on 16 vCPUs, summing to 4.9 min.", "BoltzTraP2, band interpolation and Boltzmann transport, 3 runs (18 atoms): from 4 s (15 bands, 80 irreducible k-points) to 7 s (16 bands, 444 irreducible k-points) on 4 vCPUs (Intel Xeon), summing to 15 s.", "Together these used 79 vCPU-minutes."]}}